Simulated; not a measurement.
{"material": "I4/mmm TaNi₂(110) on P2₁/m ZrSe₃(001)", "family": "metals on semiconductors and insulators", "design": {"substrate": "ZrSe3", "film": "TaNi2", "fit": 1}, "method": "One abrupt interface between two stoichiometric slabs in vacuum, at 0 K, with the film strained to the substrate. Indices are on the axes of each space group's standard setting. Each crystal was relaxed beforehand in r²SCAN+rVV10 in VASP. The learned potential PET-MAD ranked its faces and endings, and with D3 chose the arrangement, and but for magnetic metals and some other magnets set the film's thinning and inner displacements and each slab's far face, which DFT holds as they are. r²SCAN+rVV10 in our DFT code (PAW, 480 eV, dipole correction) relaxed up to 6 Å on each side of the interface, and the same atoms of each slab alone, for up to three pairs of endings. The values are those of the pair with the highest work of separation less the cost of its two cuts, which is the potential's less what the bare slabs gain in DFT. Band edges are those of the unstrained bulk crystals in HSE06, plus any spin–orbit shift from r²SCAN in VASP, lined up by the atoms' potentials in each slab's middle, and followed to the interface along any field there.", "check_against_measurements": {"summary": "The barriers were compared with published measurements on 249 pairs, whatever face was measured and with a pair's two barriers related by its measured gap, and were 0.45 eV off for electrons and 0.53 for holes (root mean square), with the largest misses on wide gaps. Their differences between two substrates under one metal beat predicting none, though for electrons only narrowly without the gaps of over 5 eV, but those between two metals on one substrate didn't: they were 0.44 eV off against 0.38, though 70% of those measured at 0.2 eV or more had the right sign. The works were compared with those of 62 pairs, mostly from liquid drops on ceramics or glass and then raised by 28% (the median by which the solid metals' calculated surface energies exceed their liquids' measured surface tensions), and were 0.76 J/m² too high on average, most of all on nitrides, SiC and diamond, and their differences were worse than predicting none (1.04 against 0.54 J/m²). The dipole is unchecked. Where two metals' barriers were calculated to differ by 0.65 eV or more, the measured difference was typically a third of that, so a ranking of metals is the calculation's, and may not hold in real contacts. The 25 electron barriers that were calculated at 0.6 eV or less, with 1.5 eV or more for holes, were 0.5 eV too low on average. About a fifth of the library was added after this comparison: most of its magnets, ordered alloys and semimetals, every crystal of over 24 atoms, and those with Pr, Nd or a noble gas. Eleven electron barriers with those metals, seven of them Cr's, were then 0.77 eV off, or 0.43 without Cr on BN, which was 2.2 eV too low. Three more were stopped unfinished.", "properties": {"electron barrier": {"bar": "missed, with an error in a change of substrate of 0.63 eV, against a bar of 0.40 and 1.31 for predicting no change", "least_change_taken_as_resolved": "0.65 eV"}, "hole barrier": {"bar": "missed, with an error in a change of substrate of 0.80 eV, against a bar of 0.40 and 1.71 for predicting no change", "least_change_taken_as_resolved": "0.8 eV"}}, "failed": {"a barrier's change between two metals on one substrate": "an error of 0.44 eV, against a bar of 0.40 and 0.38 for predicting no change", "work of separation": "an error in a change of 1.04 J/m², against a bar of 0.45 and 0.54 for predicting no change"}}, "known_limit": "Against measurements of liquid metals on crystals with a gap, this method's works of separation did worse than predicting no change. They are those of ideal, clean faces, and can be many times the measured ones, above all on diamond, SiC and nitrides.", "warnings": ["Nothing tests how far the two crystals would react in time, or whether this interface could be grown. Other faces, endings or oxygen contents can give very different values."], "caution": "Some of these results are doubtful; see the notes after them.", "substrate": {"formula": "ZrSe3", "space_group": "P2_1/m", "lattice_lengths_A": [5.418, 3.761, 9.544], "face": "(001)", "cells_in_the_ending": 1, "outer_planes_before_relaxing": "Se₂, Zr at 1.7 Å, Se at 2.6 Å", "on_the_relaxed_bare_face": "each element's outermost atom lies at a depth of 0.0 Å for Se and 1.6 Å for Zr", "hse06_gap_eV": 0.95, "r2scan_rvv10_gap_without_spin_orbit_coupling_eV": 0.56, "spin_orbit_coupling_included": true, "bare_ionisation_energy_eV": 5.7, "bare_electron_affinity_eV": 4.75}, "film": {"formula": "TaNi2", "space_group": "I4/mmm", "lattice_lengths_A": [3.135, 3.135, 7.807], "face": "(110)", "cells_in_the_ending": 1, "outer_planes_before_relaxing": "TaNi₂, TaNi₂ at 2.2 Å", "on_the_relaxed_bare_face": "each element's outermost atom lies at a depth of 0.0 Å for Ta and 0.1 Å for Ni", "note": "The lattice lengths are the unstrained crystal's, and the bare levels the strained film's.", "bare_work_function_eV": 4.89}, "fit": "5 cells of TaNi₂(110) on 4 of ZrSe₃(001), with [001] along [010], in 81.5 Å² and 186 atoms; the film is strained by −2.2% and −3.6% in the plane and +2.0% along its normal", "values": {"electron_barrier_eV": 0.08, "hole_barrier_eV": 0.87, "work_of_separation_J_per_m2": 1.89, "shortest_distance_across_A": 2.42, "interface_dipole_eV": 0.06}, "standard_errors": {"electron_barrier_eV": 0.2, "hole_barrier_eV": 0.2, "interface_dipole_eV": 0.2}, "definitions": {"electron_barrier_eV": "The substrate's conduction edge less the Fermi level.", "hole_barrier_eV": "The Fermi level less the substrate's valence edge.", "work_of_separation_J_per_m2": "The energy to part the interface into two relaxed slabs, with the film still strained.", "shortest_distance_across_A": "The shortest distance between an atom of the substrate and one of the film.", "interface_dipole_eV": "How far joining raises the film's levels against the substrate's, from where a common vacuum level puts them.", "standard_errors": "Rough allowances for tied endings, a field in a slab, charge in r²SCAN's bands or a semimetal's gap on the k-mesh. They aren't statistical, and leave out the method's own error."}, "search": ["the learned potential PET-MAD, with D3's dispersion, relaxed 32 placings, and has a work of separation of 2.01 J/m² for this one", "ZrSe₃ ends, before relaxing and in one cell of its face, in Se₂, Zr at 1.7 Å, Se at 2.6 Å", "TaNi₂ ends, before relaxing and in one cell of its face, in TaNi₂, TaNi₂ at 2.2 Å"], "other_endings": [], "bonding": "shortest distance across 2.42 Å (Ni–Se, the film's atom first); contacts within 1.17 times their covalent radii and 0.7 Å of both atoms' shortest: Ni–Se 14.7 per nm² at 2.42–2.48 Å, Ta–Se 14.7 per nm² at 2.80–2.94 Å, Ta–Zr 1.2 per nm² at 3.27 Å", "structure": {"cell_A": [[-7.522, 0.0, 0.0], [-3.761, -10.835, 0.0], [0.0, 0.0, 51.84]], "symbols": "Se Se Zr Se Se Zr Se Se Se Se Zr Se Se Zr Se Se Se Se Zr Se Se Zr Se Se Se Se Zr Se Se Zr Se Se Se Se Zr Se Se Zr Se Se Se Se Zr Se Se Zr Se Se Se Se Zr Se Se Zr Se Se Se Se Zr Se Se Zr Se Se Se Se Zr Se Se Zr Se Se Se Se Zr Se Se Zr Se Se Se Se Zr Se Se Zr Se Se Se Se Zr Se Se Zr Se Se Ta Ni Ni Ta Ni Ni Ta Ni Ni Ta Ni Ni Ta Ni Ni Ta Ni Ni Ta Ni Ni Ta Ni Ni Ta Ni Ni Ta Ni Ni Ta Ni Ni Ta Ni Ni Ta Ni Ni Ta Ni Ni Ta Ni Ni Ta Ni Ni Ta Ni Ni Ta Ni Ni Ta Ni Ni Ta Ni Ni Ta Ni Ni Ta Ni Ni Ta Ni Ni Ta Ni Ni Ta Ni Ni Ta Ni Ni Ta Ni Ni Ta Ni Ni Ta Ni Ni Ta Ni Ni", "substrate_atoms": 96, "positions_from_the_learned_potential_A": [[-6.58, -0.19, 6.67], [-6.59, -3.26, 6.7], [-4.7, -4.44, 8.32], [-4.7, -1.73, 9.3], [-6.58, -4.44, 10.3], [-6.58, -1.73, 11.28], [-4.7, -2.93, 12.89], [-4.7, -0.57, 12.95], [-6.58, -4.36, 16.13], [-6.58, -2.01, 16.18], [-4.7, -3.21, 17.79], [-4.7, -0.49, 18.76], [-6.58, -3.21, 19.78], [-6.58, -0.5, 20.75], [-4.7, -1.69, 22.35], [-4.7, -4.76, 22.41], [-6.58, -3.13, 25.59], [-6.58, -0.77, 25.65], [-4.7, -1.97, 27.25], [-4.7, -4.68, 28.2], [-6.58, -1.98, 29.22], [-6.58, -4.69, 30.14], [-4.77, -0.72, 31.83], [-4.73, -3.38, 31.74], [-2.82, -0.19, 6.67], [-2.83, -3.26, 6.7], [-8.47, -4.44, 8.32], [-0.94, -1.73, 9.3], [-2.82, -4.44, 10.3], [-2.82, -1.73, 11.28], [-8.46, -2.93, 12.89], [-0.94, -0.57, 12.95], [-2.82, -4.36, 16.13], [-2.82, -2.01, 16.18], [-8.46, -3.21, 17.79], [-0.94, -0.49, 18.76], [-2.82, -3.21, 19.78], [-2.82, -0.5, 20.75], [-0.94, -1.69, 22.35], [-8.46, -4.76, 22.41], [-2.82, -3.13, 25.59], [-2.82, -0.77, 25.65], [-0.94, -1.97, 27.25], [-8.46, -4.68, 28.2], [-2.82, -1.97, 29.26], [-2.82, -4.65, 30.14], [-0.86, -0.72, 31.83], [-8.43, -3.38, 31.74], [-6.58, -5.6, 6.67], [-6.59, -8.68, 6.7], [-4.7, -9.86, 8.32], [-4.7, -7.15, 9.3], [-6.58, -9.86, 10.3], [-6.58, -7.15, 11.28], [-4.7, -8.35, 12.89], [-4.7, -5.99, 12.95], [-6.58, -9.78, 16.13], [-6.58, -7.43, 16.18], [-4.7, -8.62, 17.79], [-4.7, -5.91, 18.76], [-6.58, -8.63, 19.78], [-6.58, -5.91, 20.75], [-4.7, -7.11, 22.35], [-4.7, -10.18, 22.41], [-6.58, -8.55, 25.59], [-6.58, -6.19, 25.65], [-4.7, -7.39, 27.25], [-4.77, -10.09, 28.35], [-6.58, -7.39, 29.26], [-6.58, -10.09, 30.45], [-4.66, -5.97, 31.73], [-4.63, -8.63, 31.83], [-2.82, -5.6, 6.67], [-10.35, -8.68, 6.7], [-8.47, -9.86, 8.32], [-8.46, -7.15, 9.3], [-10.34, -9.86, 10.3], [-2.82, -7.15, 11.28], [-8.46, -8.35, 12.89], [-8.46, -5.99, 12.95], [-10.34, -9.78, 16.13], [-2.82, -7.43, 16.18], [-8.46, -8.62, 17.79], [-8.46, -5.91, 18.76], [-10.34, -8.63, 19.78], [-2.82, -5.91, 20.75], [-8.46, -7.11, 22.35], [-8.46, -10.18, 22.41], [-10.34, -8.55, 25.59], [-2.82, -6.19, 25.65], [-8.46, -7.39, 27.25], [-8.39, -10.1, 28.34], [-2.82, -7.38, 29.21], [-10.34, -10.09, 30.22], [-8.5, -5.97, 31.73], [-8.54, -8.63, 31.84], [-2.82, -3.57, 45.17], [-5.34, -3.57, 45.08], [-4.06, -1.4, 45.08], [-2.82, -1.4, 42.91], [-5.34, -1.4, 42.95], [-4.06, -3.57, 42.94], [-2.82, -3.57, 40.67], [-5.33, -3.57, 40.67], [-4.07, -1.39, 40.67], [-2.82, -1.39, 38.46], [-5.33, -1.4, 38.51], [-4.08, -3.57, 38.41], [-2.82, -3.59, 36.2], [-5.34, -3.56, 36.09], [-4.07, -1.39, 36.3], [-2.82, -1.42, 34.05], [-5.33, -1.37, 34.15], [-4.06, -3.57, 34.01], [-6.58, -5.73, 45.17], [-9.1, -5.73, 45.08], [-7.82, -3.57, 45.08], [-6.58, -3.57, 42.91], [-1.58, -3.57, 42.95], [-7.82, -5.73, 42.94], [-6.58, -5.73, 40.67], [-9.09, -5.74, 40.67], [-7.83, -3.56, 40.67], [-6.58, -3.58, 38.41], [-1.56, -3.57, 38.4], [-7.85, -5.75, 38.41], [-6.58, -5.73, 36.2], [-9.1, -5.75, 36.09], [-7.82, -3.55, 36.08], [-6.58, -3.57, 33.82], [-1.58, -3.58, 34.01], [-7.82, -5.78, 34.01], [-6.58, -10.07, 45.17], [-9.1, -10.07, 45.08], [-7.82, -7.9, 45.08], [-6.58, -7.9, 42.91], [-9.1, -7.9, 42.95], [-7.82, -10.07, 42.94], [-6.58, -10.07, 40.67], [-9.09, -10.07, 40.67], [-7.83, -7.89, 40.67], [-6.58, -7.93, 38.46], [-9.09, -7.92, 38.5], [-7.86, -10.08, 38.21], [-6.58, -10.07, 36.03], [-9.08, -10.08, 35.78], [-7.83, -7.92, 36.28], [-6.58, -7.93, 34.02], [-9.09, -7.99, 34.15], [-7.79, -10.1, 33.6], [-2.82, -7.9, 45.17], [-5.34, -7.9, 45.08], [-4.06, -5.73, 45.08], [-2.82, -5.73, 42.91], [-5.34, -5.73, 42.95], [-4.06, -7.9, 42.94], [-2.82, -7.9, 40.67], [-5.33, -7.9, 40.67], [-4.07, -5.73, 40.67], [-2.82, -5.74, 38.41], [-5.32, -5.75, 38.41], [-4.07, -7.92, 38.5], [-2.82, -7.94, 36.25], [-5.34, -7.92, 36.28], [-4.06, -5.75, 36.09], [-2.82, -5.78, 33.82], [-5.34, -5.78, 34.01], [-4.07, -7.99, 34.15], [-6.58, -1.4, 45.17], [-1.58, -1.4, 45.08], [-4.06, -10.07, 45.08], [-10.34, -10.07, 42.91], [-5.34, -10.07, 42.95], [-7.82, -1.4, 42.94], [-6.58, -1.4, 40.67], [-1.57, -1.4, 40.67], [-4.07, -10.06, 40.67], [-10.34, -10.07, 38.36], [-5.3, -10.08, 38.21], [-7.83, -1.4, 38.51], [-6.58, -1.38, 36.26], [-1.57, -1.39, 36.3], [-4.08, -10.08, 35.78], [-10.34, -10.09, 33.48], [-5.37, -10.1, 33.61], [-7.84, -1.37, 34.16]], "relaxed_positions_A": [[-6.58, -0.19, 6.67], [-6.59, -3.26, 6.7], [-4.7, -4.44, 8.32], [-4.7, -1.73, 9.3], [-6.58, -4.44, 10.3], [-6.58, -1.73, 11.28], [-4.7, -2.93, 12.89], [-4.7, -0.57, 12.95], [-6.58, -4.36, 16.13], [-6.58, -2.01, 16.18], [-4.7, -3.21, 17.79], [-4.7, -0.49, 18.76], [-6.58, -3.21, 19.78], [-6.58, -0.5, 20.75], [-4.7, -1.69, 22.35], [-4.7, -4.76, 22.41], [-6.58, -3.13, 25.59], [-6.58, -0.77, 25.65], [-4.7, -1.97, 27.25], [-4.7, -4.68, 28.19], [-6.58, -1.97, 29.23], [-6.58, -4.71, 30.13], [-4.75, -0.72, 31.86], [-4.73, -3.38, 31.73], [-2.82, -0.19, 6.67], [-2.83, -3.26, 6.7], [-8.47, -4.44, 8.32], [-0.94, -1.73, 9.3], [-2.82, -4.44, 10.3], [-2.82, -1.73, 11.28], [-8.46, -2.93, 12.89], [-0.94, -0.57, 12.95], [-2.82, -4.36, 16.13], [-2.82, -2.01, 16.18], [-8.46, -3.21, 17.79], [-0.94, -0.49, 18.76], [-2.82, -3.21, 19.78], [-2.82, -0.5, 20.75], [-0.94, -1.69, 22.35], [-8.46, -4.76, 22.41], [-2.82, -3.13, 25.59], [-2.82, -0.77, 25.65], [-0.94, -1.97, 27.25], [-8.46, -4.68, 28.19], [-2.82, -1.96, 29.26], [-2.82, -4.64, 30.13], [-0.89, -0.72, 31.87], [-8.44, -3.38, 31.73], [-6.58, -5.6, 6.67], [-6.59, -8.68, 6.7], [-4.7, -9.86, 8.32], [-4.7, -7.15, 9.3], [-6.58, -9.86, 10.3], [-6.58, -7.15, 11.28], [-4.7, -8.35, 12.89], [-4.7, -5.99, 12.95], [-6.58, -9.78, 16.13], [-6.58, -7.43, 16.18], [-4.7, -8.62, 17.79], [-4.7, -5.91, 18.76], [-6.58, -8.63, 19.78], [-6.58, -5.91, 20.75], [-4.7, -7.11, 22.35], [-4.7, -10.18, 22.41], [-6.58, -8.55, 25.59], [-6.58, -6.19, 25.65], [-4.7, -7.39, 27.25], [-4.75, -10.1, 28.32], [-6.58, -7.4, 29.26], [-6.58, -10.09, 30.44], [-4.68, -5.97, 31.73], [-4.65, -8.64, 31.86], [-2.82, -5.6, 6.67], [-10.35, -8.68, 6.7], [-8.47, -9.86, 8.32], [-8.46, -7.15, 9.3], [-10.34, -9.86, 10.3], [-2.82, -7.15, 11.28], [-8.46, -8.35, 12.89], [-8.46, -5.99, 12.95], [-10.34, -9.78, 16.13], [-2.82, -7.43, 16.18], [-8.46, -8.62, 17.79], [-8.46, -5.91, 18.76], [-10.34, -8.63, 19.78], [-2.82, -5.91, 20.75], [-8.46, -7.11, 22.35], [-8.46, -10.18, 22.41], [-10.34, -8.55, 25.59], [-2.82, -6.19, 25.65], [-8.46, -7.39, 27.25], [-8.41, -10.1, 28.32], [-2.82, -7.39, 29.23], [-10.34, -10.09, 30.22], [-8.48, -5.97, 31.73], [-8.51, -8.63, 31.87], [-2.82, -3.59, 45.21], [-5.34, -3.58, 45.12], [-4.06, -1.42, 45.12], [-2.82, -1.42, 42.95], [-5.34, -1.42, 42.99], [-4.06, -3.59, 42.98], [-2.82, -3.58, 40.71], [-5.33, -3.59, 40.71], [-4.07, -1.41, 40.71], [-2.82, -1.39, 38.48], [-5.32, -1.41, 38.53], [-4.09, -3.57, 38.45], [-2.82, -3.6, 36.21], [-5.35, -3.57, 36.11], [-4.06, -1.42, 36.28], [-2.82, -1.43, 33.96], [-5.33, -1.36, 34.19], [-4.06, -3.57, 34.05], [-6.58, -5.75, 45.21], [-9.1, -5.75, 45.12], [-7.82, -3.58, 45.12], [-6.58, -3.59, 42.95], [-1.58, -3.59, 42.99], [-7.82, -5.75, 42.98], [-6.58, -5.75, 40.71], [-9.09, -5.76, 40.71], [-7.83, -3.58, 40.71], [-6.58, -3.59, 38.44], [-1.55, -3.57, 38.44], [-7.85, -5.77, 38.44], [-6.58, -5.74, 36.2], [-9.11, -5.77, 36.1], [-7.82, -3.57, 36.1], [-6.58, -3.55, 33.82], [-1.58, -3.57, 34.05], [-7.82, -5.77, 34.05], [-6.58, -10.09, 45.21], [-9.1, -10.09, 45.12], [-7.82, -7.92, 45.12], [-6.58, -7.92, 42.95], [-9.1, -7.92, 42.99], [-7.82, -10.09, 42.98], [-6.58, -10.09, 40.71], [-9.09, -10.09, 40.71], [-7.83, -7.91, 40.71], [-6.58, -7.94, 38.48], [-9.09, -7.92, 38.53], [-7.86, -10.09, 38.26], [-6.58, -10.09, 36.06], [-9.09, -10.09, 35.85], [-7.82, -7.92, 36.28], [-6.58, -7.91, 33.96], [-9.09, -7.99, 34.19], [-7.8, -10.09, 33.72], [-2.82, -7.92, 45.21], [-5.34, -7.92, 45.12], [-4.06, -5.75, 45.12], [-2.82, -5.75, 42.95], [-5.34, -5.75, 42.99], [-4.06, -7.92, 42.98], [-2.82, -7.92, 40.71], [-5.33, -7.92, 40.71], [-4.07, -5.74, 40.71], [-2.82, -5.74, 38.44], [-5.32, -5.76, 38.44], [-4.08, -7.93, 38.53], [-2.82, -7.94, 36.27], [-5.34, -7.92, 36.28], [-4.05, -5.77, 36.11], [-2.82, -5.79, 33.82], [-5.34, -5.77, 34.05], [-4.07, -7.99, 34.19], [-6.58, -1.42, 45.21], [-1.58, -1.42, 45.12], [-4.06, -10.09, 45.12], [-10.34, -10.09, 42.95], [-5.34, -10.09, 42.99], [-7.82, -1.42, 42.98], [-6.58, -1.42, 40.71], [-1.57, -1.42, 40.71], [-4.07, -10.08, 40.71], [-10.34, -10.09, 38.38], [-5.3, -10.09, 38.26], [-7.84, -1.41, 38.53], [-6.58, -1.4, 36.28], [-1.58, -1.42, 36.29], [-4.08, -10.09, 35.85], [-10.34, -10.09, 33.48], [-5.37, -10.09, 33.72], [-7.83, -1.35, 34.19]], "largest_force_eV_per_A": 0.021}, "notes_on_the_results": {"warnings": ["The Fermi level has reached r²SCAN's own conduction band, whose carriers hold it back, so the barriers are less sure. The edges are read just behind the relaxed atoms."]}, "run_times": ["structure search with the learned potential PET-MAD and D3 (186 atoms): 240 s on 16 vCPUs (AMD EPYC).", "r²SCAN+rVV10 potentials and edges of a bulk crystal in our DFT code (8 atoms): 10 s on 16 vCPUs (AMD EPYC).", "HSE06 band edges of a bulk crystal in our DFT code (8 atoms): 9 s on 16 vCPUs (AMD EPYC).", "r²SCAN+rVV10 relaxation of a slab in our DFT code, 3 runs (90 to 186 atoms): 62 to 2,083 s each on 16 vCPUs (AMD EPYC).", "r²SCAN+rVV10 single point of a slab in our DFT code (186 atoms): 793 s on 60 vCPUs (Intel Xeon).", "r²SCAN+rVV10 single point of a slab in our DFT code, 2 runs (90 to 96 atoms): 118 to 217 s each on 16 vCPUs (AMD EPYC, Intel Xeon)."]}